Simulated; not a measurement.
{"series": "Adsorption of light diatomic gases on Ru(0001), with a quarter layer of O in hcp hollows (2×2)", "what_changes": "the molecule", "about": "These values are gathered from the members' own records, and the series may have further members that aren't given here. A pair of members is compared in the methods that have both. The methods disagree on it if two put it in opposite orders, each by more than any stated margin, and it's otherwise too close to tell if one is within that margin. Signs are counted likewise. A percentage is null where the mean size is within the margin. Agreement between methods doesn't show that they're right.", "quantities": [{"quantity": "adsorption energy, in eV", "methods_and_checks": ["Plane-wave PAW DFT, with one adsorbate in a periodic slab's cell. A learned potential proposed the poses, r²SCAN+rVV10 relaxed the best, and the other functionals took its lowest structure, which they relaxed again on metals and left as it was elsewhere, so another form may be lower in them. Each value is for the lowest structure found in which the adsorbate stays whole, counted from the clean slab and the free adsorbate, and is negative for binding. A member that reacted in every start, or in effect in its lowest structure, is missing. Reactions weren't searched for and no barrier was calculated, so a member with no remark on a lower product may be only metastable too. Members can also differ in their cell, as each one's coverage shows, and unlike surfaces in their slab's thickness and in how fully they're ended."], "members": [{"member": "H2", "note": "1.0 per nm²; H bonded to the surface's Ru at 1.75 Å, with 1 H–H bond much stretched; its class is unchecked against measurements; its own record has a doubt", "r²SCAN+rVV10": -0.7, "rev-vdW-DF2": -0.55, "vdW-DF2": -0.21, "RPBE": -0.29}, {"member": "N2", "note": "1.0 per nm²; N bonded to the surface's Ru at 1.99 Å; its class is unchecked against measurements", "r²SCAN+rVV10": -0.95, "rev-vdW-DF2": -0.85, "vdW-DF2": -0.54, "RPBE": -0.37}, {"member": "CO", "note": "1.0 per nm²; C bonded to the surface's Ru at 1.89 Å; its class is unchecked against measurements", "r²SCAN+rVV10": -2.19, "rev-vdW-DF2": -2.02, "vdW-DF2": -1.51, "RPBE": -1.58}, {"member": "NO", "note": "1.0 per nm²; N bonded to the surface's Ru at 1.75 Å; its class is unchecked against measurements", "r²SCAN+rVV10": -2.72, "rev-vdW-DF2": -2.71, "vdW-DF2": -2.23, "RPBE": -2.21}, {"member": "O2", "note": "1.0 per nm²; O bonded to the surface's Ru at 1.97 Å; the search also met a lower product of a reaction, at -4.91 eV in r²SCAN+rVV10; its class is unchecked against measurements", "r²SCAN+rVV10": -2.06, "rev-vdW-DF2": -2.12, "RPBE": -1.29}], "agreement": {"margin": 0.05, "all methods": {"on_each_member's_sign": {"agree": 5, "disagree": 0}, "on_each_pair's_order": {"agree": 9, "disagree": 1}}, "rev-vdW-DF2 against r²SCAN+rVV10": {"on_each_member's_sign": {"agree": 5, "disagree": 0}, "on_each_pair's_order": {"agree": 9, "disagree": 1}, "mean_difference": 0.074, "mean_absolute_difference_as_percent_of_the_mean_size": 5.7, "mean_absolute_difference_in_changes_between_members_as_percent_of_their_mean_size": 11.4}, "RPBE against r²SCAN+rVV10": {"on_each_member's_sign": {"agree": 5, "disagree": 0}, "on_each_pair's_order": {"agree": 10, "disagree": 0}, "mean_difference": 0.576, "mean_absolute_difference_as_percent_of_the_mean_size": 33.4, "mean_absolute_difference_in_changes_between_members_as_percent_of_their_mean_size": 15.5}, "vdW-DF2 against r²SCAN+rVV10": {"on_each_member's_sign": {"agree": 4, "disagree": 0}, "on_each_pair's_order": {"agree": 6, "disagree": 0}, "mean_difference": 0.518, "mean_absolute_difference_as_percent_of_the_mean_size": 31.6, "mean_absolute_difference_in_changes_between_members_as_percent_of_their_mean_size": 11.1}}}]}